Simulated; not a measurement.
{"material": "I4₁md NbAs(001) on P6₃/mmc Al₅C₃N(0001)", "family": "metals on semiconductors and insulators", "design": {"substrate": "Al5C3N", "film": "NbAs", "fit": 1}, "method": "One abrupt interface between two stoichiometric slabs in vacuum, at 0 K, with the film strained to the substrate. The bulk runs that line the slabs up are on that build too, but HSE06's edges are from an earlier one, and keep the places that they have there against the middle of r²SCAN+rVV10's gap. Indices are on the axes of each space group's standard setting. Each crystal was relaxed beforehand in r²SCAN+rVV10 in VASP. The learned potential PET-MAD ranked its faces and endings, and with D3 chose the arrangement, and but for magnetic metals and some other magnets set the film's thinning and inner displacements and each slab's far face, which DFT holds as they are. On earlier builds of our DFT code (PAW, 480 eV, dipole correction), r²SCAN+rVV10 first relaxed up to 6 Å on each side of the interface, and the same atoms of each slab alone, for up to three pairs of endings. The reported pair is the one that then had the highest work of separation less the cost of its two cuts, which is the potential's less what the bare slabs gain in DFT. The (001) of NbAs is cut with its metal outermost. Wherever its bare slab's outer plane isn't yet wholly of As, the method starts that slab again with its outer bilayer slid and turned over, so that each Nb lies over an atom of As in the next bilayer, and each As over one of Nb. The film is then joined to the substrate again. PET-MAD, with D3, tries 48 placings of the two relaxed slabs as rigid bodies, and r²SCAN+rVV10 relaxes the best. That cell ends 0.27 J/m² below the first, so it's reported, and its positions from the learned potential are that placing's. In the reported joined cell, NbAs's outer plane is wholly of As. The other bare slab is the search's own, and may not be its lowest. Band edges are those of the unstrained bulk crystals in HSE06, plus any spin–orbit shift, lined up by the atoms' potentials in each slab's middle, and followed to the interface along any field there.", "check_against_measurements": {"summary": "The barriers were compared with published measurements on 249 pairs, whatever face was measured and with a pair's two barriers related by its measured gap, and were 0.45 eV off for electrons and 0.53 for holes (root mean square), with the largest misses on wide gaps. Their differences between two substrates under one metal beat predicting none, though for electrons only narrowly without the gaps of over 5 eV, but those between two metals on one substrate didn't: they were 0.44 eV off against 0.38, though 70% of those measured at 0.2 eV or more had the right sign. The works were compared with those of 62 pairs, mostly from liquid drops on ceramics or glass and then raised by 28% (the median by which the solid metals' calculated surface energies exceed their liquids' measured surface tensions), and were 0.76 J/m² too high on average, most of all on nitrides, SiC and diamond, and their differences were worse than predicting none (1.04 against 0.54 J/m²). The dipole is unchecked. Where two metals' barriers were calculated to differ by 0.65 eV or more, the measured difference was typically a third of that, so a ranking of metals is the calculation's, and may not hold in real contacts. The 25 electron barriers that were calculated at 0.6 eV or less, with 1.5 eV or more for holes, were 0.5 eV too low on average. About a fifth of the library was added after this comparison: most of its magnets, ordered alloys and semimetals, every crystal of over 24 atoms, and those with Pr, Nd or a noble gas. Eleven electron barriers with those metals, seven of them Cr's, were then 0.77 eV off, or 0.43 without Cr on BN, which was 2.2 eV too low. Three more were stopped unfinished.", "properties": {"electron barrier": {"bar": "missed, with an error in a change of substrate of 0.63 eV, against a bar of 0.40 and 1.31 for predicting no change", "least_change_taken_as_resolved": "0.65 eV"}, "hole barrier": {"bar": "missed, with an error in a change of substrate of 0.80 eV, against a bar of 0.40 and 1.71 for predicting no change", "least_change_taken_as_resolved": "0.8 eV"}}, "failed": {"a barrier's change between two metals on one substrate": "an error of 0.44 eV, against a bar of 0.40 and 0.38 for predicting no change", "work of separation": "an error in a change of 1.04 J/m², against a bar of 0.45 and 0.54 for predicting no change"}}, "known_limit": "Against measurements of liquid metals on crystals with a gap, this method's works of separation did worse than predicting no change. They are those of ideal, clean faces, and can be many times the measured ones, above all on diamond, SiC and nitrides.", "warnings": ["Nothing tests how far the two crystals would react in time, or whether this interface could be grown. Other faces, endings or oxygen contents can give very different values."], "caution": "Some of these results are doubtful; see the notes after them.", "substrate": {"formula": "Al5C3N", "space_group": "P6_3/mmc", "lattice_lengths_A": [3.322, 3.322, 20.757], "face": "(0001)", "cells_in_the_ending": 1, "outer_planes_before_relaxing": "AlC, Al at 2.2 Å", "on_the_relaxed_bare_face": "each element's outermost atom lies at a depth of 0.0 Å for Al, 0.2 Å for C and 8.4 Å for N", "hse06_gap_eV": 2.3, "r2scan_rvv10_gap_without_spin_orbit_coupling_eV": 1.82, "spin_orbit_coupling_included": false, "bare_ionisation_energy_eV": 4.83, "bare_electron_affinity_eV": 2.53}, "film": {"formula": "NbAs", "space_group": "I4_1md", "lattice_lengths_A": [3.454, 3.454, 11.718], "face": "(001)", "cells_in_the_ending": 1, "outer_planes_before_relaxing": "Nb, As at 1.0 Å, Nb at 2.9 Å", "on_the_relaxed_bare_face": "each element's outermost atom lies at a depth of 0.0 Å for As and 1.0 Å for Nb", "note": "The lattice lengths are the unstrained crystal's, and the bare levels the strained film's.", "bare_work_function_eV": 4.42}, "fit": "5 cells of NbAs(001) on 6 of Al₅C₃N(0001), with [010] along [11-20], in 57.4 Å² and 148 atoms; the film is strained by +0.0% and −3.8% in the plane and +2.2% along its normal", "values": {"electron_barrier_eV": 1.61, "hole_barrier_eV": 0.69, "work_of_separation_J_per_m2": 0.53, "shortest_distance_across_A": 2.92, "interface_dipole_eV": 0.28}, "standard_errors": {}, "definitions": {"electron_barrier_eV": "The substrate's conduction edge less the Fermi level.", "hole_barrier_eV": "The Fermi level less the substrate's valence edge.", "work_of_separation_J_per_m2": "The energy to part the interface into two relaxed slabs, with the film still strained.", "shortest_distance_across_A": "The shortest distance between an atom of the substrate and one of the film.", "interface_dipole_eV": "How far joining raises the film's levels against the substrate's, from where a common vacuum level puts them."}, "search": ["the learned potential PET-MAD, with D3's dispersion, relaxed 32 placings of 2 pairs of endings, and has a work of separation of 2.40 J/m² for the first joined cell, against its own bare slabs", "Al₅C₃N ends, before relaxing and in one cell of its face, in AlC, Al at 2.2 Å", "NbAs ends, before relaxing and in one cell of its face, in Nb, As at 1.0 Å, Nb at 2.9 Å"], "other_endings": ["ranked 0.59 J/m² behind, before the first pair was started again, was the pair with Al₅C₃N ending in AlN, AlC at 2.1 Å", "only the first pair of endings was started again, so the others' values aren't given"], "bonding": "shortest distance across 2.92 Å (As–Al, the film's atom first); contacts within 1.17 times their covalent radii and 0.7 Å of both atoms' shortest: none", "structure": {"cell_A": [[3.322, 0.0, 0.0], [0.0, 17.263, 0.0], [0.0, 0.0, 44.8]], "symbols": "Al N Al C Al C Al C Al Al N Al C Al C Al C Al Al N Al C Al C Al C Al Al N Al C Al C Al C Al Al N Al C Al C Al C Al Al N Al C Al C Al C Al Al N Al C Al C Al C Al Al N Al C Al C Al C Al Al N Al C Al C Al C Al Al N Al C Al C Al C Al Al N Al C Al C Al C Al Al N Al C Al C Al C Al As Nb As Nb As Nb As Nb As Nb As Nb As Nb As Nb As Nb As Nb As Nb As Nb As Nb As Nb As Nb As Nb As Nb As Nb As Nb As Nb", "substrate_atoms": 108, "positions_from_the_learned_potential_A": [[1.66, 0.96, 6.81], [0.0, 17.26, 6.67], [0.0, 17.26, 8.7], [1.66, 0.96, 9.02], [1.66, 0.96, 10.93], [0.0, 0.0, 11.92], [0.0, 1.92, 12.91], [0.0, 1.92, 14.83], [0.0, 0.0, 15.12], [0.0, 1.92, 17.11], [0.0, 0.0, 17.11], [0.0, 0.0, 19.1], [0.0, 1.92, 19.39], [3.32, 1.92, 21.31], [3.32, 0.0, 22.3], [1.66, 0.96, 23.3], [1.66, 0.96, 25.24], [3.32, 0.0, 25.47], [0.0, 3.83, 6.81], [1.66, 2.87, 6.67], [1.66, 2.87, 8.7], [0.0, 3.83, 9.02], [0.0, 3.84, 10.93], [1.66, 2.88, 11.92], [1.66, 4.8, 12.91], [1.66, 4.8, 14.83], [1.66, 2.88, 15.12], [1.66, 4.8, 17.11], [1.66, 2.88, 17.11], [1.66, 2.88, 19.1], [1.66, 4.8, 19.39], [1.66, 4.8, 21.31], [1.66, 2.88, 22.3], [3.32, 3.84, 23.3], [3.32, 3.84, 25.24], [1.66, 2.88, 25.47], [1.66, 6.71, 6.81], [0.0, 5.75, 6.67], [0.0, 5.75, 8.7], [1.66, 6.71, 9.02], [1.66, 6.71, 10.93], [0.0, 5.75, 11.92], [0.0, 7.67, 12.91], [0.0, 7.67, 14.83], [0.0, 5.75, 15.12], [0.0, 7.67, 17.11], [0.0, 5.75, 17.11], [0.0, 5.75, 19.1], [0.0, 7.67, 19.39], [3.32, 7.67, 21.31], [3.32, 5.75, 22.3], [1.66, 6.71, 23.3], [1.66, 6.71, 25.24], [3.32, 5.75, 25.47], [0.0, 9.59, 6.81], [1.66, 8.63, 6.67], [1.66, 8.63, 8.7], [0.0, 9.59, 9.02], [0.0, 9.59, 10.93], [1.66, 8.63, 11.92], [1.66, 10.55, 12.91], [1.66, 10.55, 14.83], [1.66, 8.63, 15.12], [1.66, 10.55, 17.11], [1.66, 8.63, 17.11], [1.66, 8.63, 19.1], [1.66, 10.55, 19.39], [1.66, 10.55, 21.31], [1.66, 8.63, 22.3], [3.32, 9.59, 23.3], [3.32, 9.59, 25.24], [1.66, 8.63, 25.47], [1.66, 12.46, 6.81], [0.0, 11.51, 6.67], [0.0, 11.5, 8.7], [1.66, 12.46, 9.02], [1.66, 12.47, 10.93], [0.0, 11.51, 11.92], [0.0, 13.43, 12.91], [0.0, 13.43, 14.83], [0.0, 11.51, 15.12], [0.0, 13.43, 17.11], [0.0, 11.51, 17.11], [0.0, 11.51, 19.1], [0.0, 13.43, 19.39], [3.32, 13.43, 21.31], [3.32, 11.51, 22.3], [1.66, 12.47, 23.3], [1.66, 12.47, 25.24], [3.32, 11.51, 25.47], [0.0, 15.34, 6.81], [1.66, 14.38, 6.67], [1.66, 14.38, 8.7], [0.0, 15.34, 9.02], [0.0, 15.35, 10.93], [1.66, 14.39, 11.92], [1.66, 16.3, 12.91], [1.66, 16.3, 14.83], [1.66, 14.39, 15.12], [1.66, 16.3, 17.11], [1.66, 14.39, 17.11], [1.66, 14.39, 19.1], [1.66, 16.3, 19.39], [1.66, 16.3, 21.31], [1.66, 14.39, 22.3], [3.32, 15.35, 23.3], [3.32, 15.35, 25.24], [1.66, 14.39, 25.47], [0.67, 2.72, 38.13], [2.33, 4.45, 37.15], [2.34, 2.72, 35.16], [0.67, 4.45, 34.16], [2.34, 4.45, 32.19], [0.67, 2.72, 31.19], [0.67, 9.63, 28.37], [2.34, 11.35, 29.41], [0.67, 16.53, 38.13], [2.33, 0.99, 37.15], [2.34, 16.53, 35.16], [0.67, 0.99, 34.16], [2.34, 0.99, 32.19], [0.67, 16.53, 31.19], [0.67, 6.17, 28.37], [2.34, 0.99, 29.41], [0.67, 13.08, 38.13], [2.33, 14.8, 37.15], [2.34, 13.08, 35.16], [0.67, 14.8, 34.16], [2.34, 14.8, 32.19], [0.67, 13.08, 31.19], [0.67, 13.08, 28.37], [2.34, 7.9, 29.41], [0.67, 9.62, 38.13], [2.33, 11.35, 37.15], [2.34, 9.62, 35.16], [0.67, 11.35, 34.16], [2.34, 11.35, 32.19], [0.67, 9.63, 31.19], [0.67, 2.72, 28.37], [2.34, 14.81, 29.41], [0.67, 6.17, 38.13], [2.33, 7.9, 37.15], [2.34, 6.17, 35.16], [0.67, 7.9, 34.16], [2.34, 7.9, 32.19], [0.67, 6.17, 31.19], [0.67, 16.53, 28.37], [2.34, 4.45, 29.41]], "relaxed_positions_A": [[1.66, 0.96, 6.81], [0.0, 17.26, 6.67], [0.0, 17.26, 8.7], [1.66, 0.96, 9.02], [1.66, 0.96, 10.93], [0.0, 0.0, 11.92], [0.0, 1.92, 12.91], [0.0, 1.92, 14.83], [0.0, 0.0, 15.12], [0.0, 1.92, 17.11], [0.0, 0.0, 17.11], [0.0, 0.0, 19.1], [0.0, 1.92, 19.39], [3.32, 1.92, 21.31], [3.32, -0.0, 22.3], [1.67, 0.96, 23.32], [1.68, 0.95, 25.26], [3.34, -0.01, 25.54], [0.0, 3.83, 6.81], [1.66, 2.87, 6.67], [1.66, 2.87, 8.7], [0.0, 3.83, 9.02], [0.0, 3.84, 10.93], [1.66, 2.88, 11.92], [1.66, 4.8, 12.91], [1.66, 4.8, 14.83], [1.66, 2.88, 15.12], [1.66, 4.8, 17.11], [1.66, 2.88, 17.11], [1.66, 2.88, 19.1], [1.66, 4.8, 19.39], [1.66, 4.79, 21.31], [1.66, 2.88, 22.31], [3.31, 3.84, 23.31], [3.29, 3.84, 25.25], [1.63, 2.87, 25.54], [1.66, 6.71, 6.81], [0.0, 5.75, 6.67], [0.0, 5.75, 8.7], [1.66, 6.71, 9.02], [1.66, 6.71, 10.93], [0.0, 5.75, 11.92], [0.0, 7.67, 12.91], [0.0, 7.67, 14.83], [0.0, 5.75, 15.12], [0.0, 7.67, 17.11], [0.0, 5.75, 17.11], [0.0, 5.75, 19.1], [0.0, 7.67, 19.39], [3.32, 7.67, 21.31], [3.32, 5.75, 22.3], [1.66, 6.71, 23.3], [1.68, 6.72, 25.24], [3.33, 5.76, 25.55], [0.0, 9.59, 6.81], [1.66, 8.63, 6.67], [1.66, 8.63, 8.7], [0.0, 9.59, 9.02], [0.0, 9.59, 10.93], [1.66, 8.63, 11.92], [1.66, 10.55, 12.91], [1.66, 10.55, 14.83], [1.66, 8.63, 15.12], [1.66, 10.55, 17.11], [1.66, 8.63, 17.11], [1.66, 8.63, 19.1], [1.66, 10.55, 19.39], [1.66, 10.55, 21.3], [1.66, 8.63, 22.29], [3.32, 9.59, 23.28], [3.3, 9.59, 25.22], [1.65, 8.64, 25.49], [1.66, 12.46, 6.81], [0.0, 11.51, 6.67], [0.0, 11.5, 8.7], [1.66, 12.46, 9.02], [1.66, 12.47, 10.93], [0.0, 11.51, 11.92], [0.0, 13.43, 12.91], [0.0, 13.43, 14.83], [0.0, 11.51, 15.12], [0.0, 13.43, 17.11], [0.0, 11.51, 17.11], [0.0, 11.51, 19.1], [0.0, 13.43, 19.39], [3.32, 13.43, 21.3], [3.32, 11.51, 22.29], [1.66, 12.47, 23.28], [1.66, 12.46, 25.22], [3.32, 11.51, 25.47], [0.0, 15.34, 6.81], [1.66, 14.38, 6.67], [1.66, 14.38, 8.7], [0.0, 15.34, 9.02], [0.0, 15.35, 10.93], [1.66, 14.39, 11.92], [1.66, 16.3, 12.91], [1.66, 16.3, 14.83], [1.66, 14.39, 15.12], [1.66, 16.3, 17.11], [1.66, 14.39, 17.11], [1.66, 14.39, 19.1], [1.66, 16.3, 19.39], [1.66, 16.31, 21.31], [1.66, 14.39, 22.3], [3.31, 15.35, 23.3], [3.31, 15.33, 25.23], [1.65, 14.37, 25.49], [0.68, 2.72, 38.15], [2.34, 4.45, 37.16], [2.35, 2.72, 35.18], [0.69, 4.45, 34.18], [2.35, 4.45, 32.21], [0.69, 2.72, 31.21], [0.71, 9.62, 28.39], [2.36, 11.36, 29.44], [0.68, 16.53, 38.15], [2.34, 1.0, 37.16], [2.35, 16.53, 35.18], [0.69, 1.0, 34.18], [2.35, 1.0, 32.21], [0.68, 16.53, 31.21], [0.67, 6.16, 28.37], [2.37, 1.0, 29.44], [0.68, 13.08, 38.15], [2.34, 14.81, 37.16], [2.35, 13.08, 35.18], [0.69, 14.81, 34.18], [2.35, 14.81, 32.21], [0.69, 13.08, 31.21], [0.68, 13.09, 28.38], [2.35, 7.89, 29.44], [0.68, 9.63, 38.15], [2.34, 11.35, 37.16], [2.35, 9.63, 35.18], [0.69, 11.36, 34.18], [2.35, 11.35, 32.21], [0.69, 9.63, 31.22], [0.7, 2.73, 28.38], [2.33, 14.82, 29.44], [0.68, 6.17, 38.15], [2.34, 7.9, 37.16], [2.35, 6.18, 35.18], [0.69, 7.9, 34.18], [2.35, 7.9, 32.21], [0.68, 6.18, 31.21], [0.68, 16.54, 28.37], [2.34, 4.45, 29.44]], "largest_force_eV_per_A": 0.028}, "notes_on_the_results": {"warnings": ["The joined cell has rearranged, moving an atom of Nb in NbAs by 2.1 Å, and another search could end elsewhere.", "Alone, the slab of NbAs has rearranged, moving an atom of Nb by 2.1 Å, much as in the joined cell. Its bare levels are that slab's, and the work is measured against it.", "The new slab is one more start, and not a search of the face's reconstructions, and the second joined cell is one more placing. A lower joined cell would have a higher work, and could have another line-up and dipole. The comparison with measurements had each search's own bare slabs and joined cell, so it doesn't test a work that is found this way.", "The pairs of endings were ranked before this one was started again, and another could come first if it were too. The standard errors don't allow for that, or for a tie between endings."]}, "run_times": ["structure search with the learned potential PET-MAD and D3 (148 atoms): 250 s on 16 vCPUs (AMD EPYC).", "r²SCAN+rVV10 potentials and edges of a bulk crystal in our DFT code (18 atoms): 10 s on 16 vCPUs (AMD EPYC).", "HSE06 band edges of a bulk crystal in our DFT code (18 atoms): 8 s on 16 vCPUs (AMD EPYC).", "r²SCAN+rVV10 relaxation of a slab in our DFT code, 5 runs (40 to 148 atoms): 73 to 1,018 s each on 16 vCPUs (Intel Xeon).", "r²SCAN+rVV10 single point of a slab in our DFT code, 5 runs (40 to 148 atoms): 22 to 385 s each on 16 vCPUs (AMD EPYC, Intel Xeon).", "r²SCAN+rVV10 single point of a slab in our DFT code, 2 runs (148 atoms): 215 to 274 s each on 16 vCPUs (Intel Xeon).", "r²SCAN+rVV10 single point of a slab in our DFT code, 3 runs (40 to 108 atoms): 55 to 236 s each on 8 vCPUs (AMD EPYC, Intel Xeon).", "potentials and band edges of a bulk crystal in our DFT code, in r²SCAN+rVV10 (18 atoms): 4 s on 16 vCPUs (AMD EPYC).", "r²SCAN+rVV10 relaxation of a slab in our DFT code (40 atoms): 365 s on 8 vCPUs (Intel Xeon).", "search of a film's placings with the learned potential PET-MAD and D3 (148 atoms): 50 s on 16 vCPUs (Intel Xeon).", "r²SCAN+rVV10 relaxation of a slab in our DFT code (148 atoms): 233 s on 16 vCPUs (AMD EPYC).", "HSE06 band edges of Al₅C₃N, at listed points and over the zone, in our DFT code (18 atoms): 11 s on 16 vCPUs (AMD EPYC)."]}